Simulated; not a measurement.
{"property": "ideal shear strength", "host": "Co", "host_structure": "hcp", "load": "shear on (1 1 -2 2) along [-1 -1 2 3]", "series": ["Ideal strengths of hcp Co", "The ideal strength of hcp crystals in shear on (1 1 -2 2) along [-1 -1 2 3]"], "definition": "The crystal's (1 1 -2 2) planes, whose normal is z, are sheared evenly towards [-1 -1 2 3], which is x, with its atoms and the other five stresses relaxed. The ideal strength is the first peak of the true stress against the engineering strain, along a path that keeps the cell's periodicity and the symmetry that the load leaves. It is an upper bound for a crystal with no defects, and real ones usually fail far below it.", "method": "PBEsol, r²SCAN and RPBE each relaxed the crystal and followed its own path, in VASP 6.6.1 (a patched build), in a cell of 2 atoms with 17,496 k-points and Methfessel–Paxton smearing of 0.16 eV. All values are from plane waves to 600 eV and the PAW dataset Co_sv_GW. Stresses were corrected for the basis's Pulay stress. An optimiser of ours relaxed whatever the load's symmetry leaves free, until what was left should change the stress by about 1% or 0.02 GPa, though a point, even the peak, can be some 6% high where the crystal is about to give way. The highest point was then nudged, within that symmetry, and relaxed again more tightly. A fall of under 2% or 0.12 GPa isn't counted as a peak. The peak is the highest calculated point, so its strain can be off by half a step, and its stress can be about 2% low. The runs had collinear spin, from a ferromagnetic start. PBEsol's path was tested near its highest stress, and further back if it was unstable there. The test took the phonons by finite displacements (Phonopy), at the 8 wavevectors of a supercell of 16 atoms with 512 k-points, and long waves in every direction from the elastic constants under that stress. It misses instabilities at other wavevectors, and any that has healed by that strain. Wavevectors are in the conventional cell's reciprocal vectors. There is no spin–orbit coupling, zero-point motion or temperature.", "known_errors": "On the cases calculated so far, the main method missed its check against published measurements, most of them taken from abstracts or at second hand: a crystal's lowest limit in shear differed from the stress at an indenter's first pop-in by 38% (1.9 GPa) at the median of 22 crystals, and was the higher in 12, and the order was right in 83% of the pairs whose measurements differ by over 30%. In a sample of cases, a finer k-mesh with less smearing moved most peaks by under 1%, but several metals' by up to 7%. Where a curve pauses, the mesh can also decide whether that pause counts as the first peak, and so change the value severalfold. Single points in a second code, our DFT code, on the same structures gave most peak stresses within 2%, and all over 1 GPa within 6%. A metal's first slope is less certain than its peak. r²SCAN overstates ferromagnetic metals' moments, so PBEsol is the main method here.", "doubts": ["r²SCAN wrongly puts hcp Co 33 meV an atom above fcc, and in it the basal planes gain about 4 meV an atom by pairing up, even with no load. Where the load's symmetry allows, its path falls into that form, so an early peak of its own is probably the functional's fault.", "Some of these results are doubtful; see the notes after them."], "peak_stress_GPa": {"PBEsol": 12.7, "r2SCAN": 7.1, "RPBE": 9.62}, "agreement": "The methods span 5.6 GPa, or 57% of their mean size.", "strain_at_the_peak_percent": {"PBEsol": 14.0, "r2SCAN": 8.8, "RPBE": 12.2}, "how_the_path_ends": {"PBEsol, r2SCAN and RPBE": "The stress passes through a smooth peak."}, "earlier_instability": "In PBEsol no tested phonon or long wave is clearly unstable at a strain of 12.2%, where the stress is 99% of its highest.", "peak_stress_over_modulus_under_this_load_PBEsol": 0.089, "unstrained_crystal": {"space_group": "P6_3/mmc (194)", "conventional_cell_to_which_the_indices_refer": {"PBEsol": {"a_ang": 2.457, "c_ang": 3.969, "gamma": 120.0}, "r2SCAN": {"a_ang": 2.469, "c_ang": 4.014, "gamma": 120.0}, "RPBE": {"a_ang": 2.516, "c_ang": 4.071, "gamma": 120.0}}, "modulus_under_this_load_from_the_elastic_constants_PBEsol_GPa": 142, "the_same_from_a_parabola_through_the_path's_first_three_points_PBEsol_GPa": 142, "structure_PBEsol": {"cell_ang": [[-0.647, 2.128, 1.045], [-0.647, -2.128, 1.045], [3.375, 0.0, 2.09]], "atoms_ang": ["Co 0.197 -0.709 1.567", "Co 1.884 0.709 2.612"]}}, "path_PBEsol": {"columns": ["strain_percent", "stress_GPa", "energy_meV_per_atom", "volume_change_percent", "strain_along_z_percent", "the_Co–Co_bond_that_stretches_most_ang", "moment_muB_per_cell"], "rows": ["0.0 | 0.0 | 0.0 | 0.0 | 0.0 | 2.44 | 3.14", "1.4 | 1.96 | 0.9 | 0.0 | 0.0 | 2.455 | 3.15", "3.5 | 4.82 | 5.5 | 0.1 | 0.3 | 2.48 | 3.16", "7.0 | 8.94 | 21.3 | 0.3 | 0.9 | 2.529 | 3.18", "10.5 | 11.8 | 45.3 | 0.7 | 1.9 | 2.588 | 3.2", "12.2 | 12.5 | 59.5 | 0.9 | 2.6 | 2.621 | 3.21", "14.0 | 12.7 | 74.3 | 1.2 | 3.3 | 2.656 | 3.22", "14.9 | 12.5 | 81.6 | 1.3 | 3.7 | 2.674 | 3.23", "15.8 | 12.0 | 88.9 | 1.4 | 4.1 | 2.694 | 3.23", "17.5 | 10.2 | 102.4 | 1.6 | 5.1 | 2.737 | 3.25"]}, "tests_of_stability_PBEsol": {"columns": ["strain_percent", "lowest_phonon", "stiffness_of_the_softest_long_wave_GPa"], "rows": ["12.2 | 1.33 THz at q = (0, 0, 0.5) | 18.0"]}, "path_r2SCAN_strain_percent_and_stress_GPa": "0.0 -0.01; 1.4 1.44; 3.5 3.67; 7.0 6.45; 8.8 7.1; 10.5 6.88; 14.0 5.94", "path_RPBE_strain_percent_and_stress_GPa": "0.0 0.01; 1.4 1.56; 3.5 3.81; 7.0 7.05; 10.5 9.17; 12.2 9.62; 14.0 9.48; 17.5 7.32", "at_the_highest_stress_PBEsol": {"space_group": "C2/c (15)", "stresses_xx_yy_zz_yz_xz_xy_GPa_tension_positive": [0.0, 0.0, -0.01, 0.0, 12.7, 0.0], "bonds_in_the_cell_with_their_lengths_unstrained_and_here_ang": ["2 Co–Co: 2.44 to 2.66", "2 Co–Co: 2.44 to 2.46", "4 Co–Co: 2.46 to 2.46", "2 Co–Co: 2.44 to 2.41", "2 Co–Co: 2.46 to 2.36"], "structure": {"cell_ang": [[-0.48, 2.154, 1.08], [-0.48, -2.154, 1.08], [3.557, 0.0, 2.159]], "atoms_ang": ["Co 0.410 -0.658 1.619", "Co 2.188 0.658 2.699"]}}, "notes_on_the_results": {"doubts": ["The functionals peak at very different strains, so they may not fail in the same way."]}, "run_times": ["PBEsol relaxation of the crystal, in VASP (2 atoms): 621 s on 16 vCPUs (AMD EPYC).", "PBEsol relaxations along the path, in VASP, 10 runs (2 atoms): 1,249 to 3,130 s each on 16 vCPUs (AMD EPYC, Intel Xeon).", "PBEsol phonons and stiffness of the unstrained crystal, in VASP (36 atoms): 15,939 s on 32 vCPUs (Intel Xeon).", "PBEsol phonons and stiffness of the strained crystal, in VASP (16 atoms): 12,205 s on 32 vCPUs (AMD EPYC).", "r²SCAN relaxation of the crystal, in VASP (2 atoms): 538 s on 16 vCPUs (AMD EPYC).", "r²SCAN relaxations along the path, in VASP, 7 runs (2 atoms): 2,494 to 9,225 s each on 16 vCPUs (AMD EPYC, Intel Xeon).", "RPBE relaxation of the crystal, in VASP (2 atoms): 219 s on 16 vCPUs (AMD EPYC).", "RPBE relaxations along the path, in VASP, 7 runs (2 atoms): 1,836 to 3,471 s each on 16 vCPUs (AMD EPYC, Intel Xeon)."]}